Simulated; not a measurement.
{"series": "Diffusion of H as an interstitial along interfaces of CoSi (B20)", "what_changes": "the liner or cap", "about": "These values are gathered from the members' own records, and the series may have further members that aren't given here. A pair of members is compared in the methods that have both. The methods disagree on it if two put it in opposite orders, each by more than any stated margin, and it's otherwise too close to tell if one is within that margin. Signs are counted likewise. A percentage is null where the mean size is within the margin. Agreement between methods doesn't show that they're right.", "quantities": [{"quantity": "migration barrier in the easiest direction, in eV", "methods_and_checks": ["r²SCAN forms and saddles in the DFT code, from a learned potential's search, with the other methods as single points on those structures, scaled to their own lattices. They're at 0 K, with one defect in a small periodic cell. Each migration barrier counts from the lowest state in its own cell, so an interface that binds the mover can have a higher one than the crystal and still carry more. A migration barrier leaves out the cost of forming the defect. Antisites weren't sought beside a guest, while one of the host's own defects stands for any small group that was found with that atom less or more. Guests weren't tried inside the liner or cap. This sort missed its lab check, of activation energies along wires' interfaces. Differences between liners or caps were off by 0.39 eV, or 128% of their measured size. Real liners and caps are often amorphous, and ours are crystals."], "members": [{"member": "coincidence interface of B20 CoSi(001) with N-terminated TiN(111)", "note": "For H as an interstitial, at the interface: its lowest form also has Si of the clean cell over 0.7 Å from any site, as when the guest pushes an atom aside or takes its place, or the other material flexes. Its routes don't pass that form, so its barriers assume equilibrium between the forms, and leaving it may take more. For H as an interstitial, at the interface: in r²SCAN, the cell without the defect is magnetic, which may be an artefact. For H as an interstitial, at the interface: the final single point at its lowest form is magnetic, which lowers it by 0.80 eV in r²SCAN, and it wasn't relaxed in that state. For H as an interstitial, at the interface: the final single point at its highest point along [100] is magnetic, which lowers it by 0.59 eV in r²SCAN, and it wasn't relaxed in that state. For H as an interstitial, at the interface: the final single points moved its barrier along [100] by +0.19 eV, or 16%, so another route might be lower at their settings. In RPBE, no value that counts from the lowest state at the interface is given. Another form or spin state lies over 0.05 eV below r²SCAN's lowest there, in that method. r²SCAN gives CoSi moments here that are probably that functional's error, and which have moved its values at such interfaces by up to about 30%. So the other methods are the better guide.", "r²SCAN": 1.22, "PBEsol": 1.04}, {"member": "coincidence interface of B20 CoSi(001) with O-terminated α-quartz SiO2(0001)", "note": "For H as an interstitial, at the interface: in r²SCAN, PBEsol and RPBE, the cell without the defect is magnetic, which may be an artefact. For H as an interstitial, at the interface: the final single point at its lowest form is magnetic, which lowers it by 2.48 eV in r²SCAN, 0.07 eV in PBEsol and 0.30 eV in RPBE, and it wasn't relaxed in that state. For H as an interstitial, at the interface: the final single point at its highest point along [100] is magnetic, which lowers it by 2.11 eV in r²SCAN and 0.20 eV in RPBE, and it wasn't relaxed in that state. r²SCAN gives CoSi moments here that are probably that functional's error, and which have moved its values at such interfaces by up to about 30%. So the other methods are the better guide. The clean interface already has Si on a site of the crystal's Co (0.2 Å from the plane) and Co on a site of the crystal's Si (1.7 Å from the plane). Sites here are named by their atoms in the clean cell. So a guest or vacancy in such an atom's place is really on the other sublattice, and its binding includes that antisite's removal, while the other element in its place restores the crystal's order.", "r²SCAN": 0.96, "PBEsol": 0.8, "RPBE": 0.79}, {"member": "coincidence interface of B20 CoSi(001) with Ta-terminated WC-type TaN(0001)", "note": "For H as an interstitial, at the interface: in r²SCAN, the cell without the defect is magnetic, which may be an artefact. For H as an interstitial, at the interface: the final single point at its lowest form is magnetic, which lowers it by 0.29 eV in r²SCAN, and it wasn't relaxed in that state. For H as an interstitial, at the interface: the final single point at its highest point along [100] is magnetic, which lowers it by 0.26 eV in r²SCAN, and it wasn't relaxed in that state. r²SCAN gives CoSi moments here that are probably that functional's error, and which have moved its values at such interfaces by up to about 30%. So the other methods are the better guide.", "r²SCAN": 0.73, "PBEsol": 0.67, "RPBE": 0.67}, {"member": "coincidence interface of B20 CoSi(001) with Ti-terminated TiN(111)", "note": "For H as an interstitial, at the interface: in r²SCAN, the cell without the defect is magnetic, which may be an artefact. For H as an interstitial, at the interface: the final single point at its lowest form is magnetic, which lowers it by 0.21 eV in r²SCAN, and it wasn't relaxed in that state. For H as an interstitial, at the interface: the final single point at its highest point along [100] is magnetic, which lowers it by 0.19 eV in r²SCAN, and it wasn't relaxed in that state. r²SCAN gives CoSi moments here that are probably that functional's error, and which have moved its values at such interfaces by up to about 30%. So the other methods are the better guide.", "r²SCAN": 0.87, "PBEsol": 0.76, "RPBE": 0.77}], "agreement": {"margin": 0.05, "all methods": {"on_each_member's_sign": {"agree": 4, "disagree": 0}, "on_each_pair's_order": {"agree": 5, "disagree": 0, "too_close_to_tell": 1}}, "PBEsol against r²SCAN": {"on_each_member's_sign": {"agree": 4, "disagree": 0}, "on_each_pair's_order": {"agree": 5, "disagree": 0, "too_close_to_tell": 1}, "mean_difference": -0.127, "mean_absolute_difference_as_percent_of_the_mean_size": 13.5, "mean_absolute_difference_in_changes_between_members_as_percent_of_their_mean_size": 26.3}, "RPBE against r²SCAN": {"on_each_member's_sign": {"agree": 3, "disagree": 0}, "on_each_pair's_order": {"agree": 2, "disagree": 0, "too_close_to_tell": 1}, "mean_difference": -0.11, "mean_absolute_difference_as_percent_of_the_mean_size": 12.9, "mean_absolute_difference_in_changes_between_members_as_percent_of_their_mean_size": 47.8}}}, {"quantity": "segregation energy of the lowest state, in eV (negative where it's bound)", "methods_and_checks": ["r²SCAN forms and saddles in the DFT code, from a learned potential's search, with the other methods as single points on those structures, scaled to their own lattices. They're at 0 K, with one defect in a small periodic cell. Each migration barrier counts from the lowest state in its own cell, so an interface that binds the mover can have a higher one than the crystal and still carry more. A migration barrier leaves out the cost of forming the defect. Antisites weren't sought beside a guest, while one of the host's own defects stands for any small group that was found with that atom less or more. Guests weren't tried inside the liner or cap. This sort missed its lab check, of activation energies along wires' interfaces. Differences between liners or caps were off by 0.39 eV, or 128% of their measured size. Real liners and caps are often amorphous, and ours are crystals."], "members": [{"member": "coincidence interface of B20 CoSi(001) with N-terminated TiN(111)", "note": "For H as an interstitial, at the interface: its lowest form also has Si of the clean cell over 0.7 Å from any site, as when the guest pushes an atom aside or takes its place, or the other material flexes. Its routes don't pass that form, so its barriers assume equilibrium between the forms, and leaving it may take more. For H as an interstitial, at the interface: in r²SCAN, the cell without the defect is magnetic, which may be an artefact. For H as an interstitial, at the interface: the final single point at its lowest form is magnetic, which lowers it by 0.80 eV in r²SCAN, and it wasn't relaxed in that state. For H as an interstitial, at the interface: the final single point at its highest point along [100] is magnetic, which lowers it by 0.59 eV in r²SCAN, and it wasn't relaxed in that state. For H as an interstitial, at the interface: the final single points moved its barrier along [100] by +0.19 eV, or 16%, so another route might be lower at their settings. In RPBE, no value that counts from the lowest state at the interface is given. Another form or spin state lies over 0.05 eV below r²SCAN's lowest there, in that method. r²SCAN gives CoSi moments here that are probably that functional's error, and which have moved its values at such interfaces by up to about 30%. So the other methods are the better guide.", "r²SCAN": -1.03, "PBEsol": -0.83}, {"member": "coincidence interface of B20 CoSi(001) with O-terminated α-quartz SiO2(0001)", "note": "For H as an interstitial, at the interface: in r²SCAN, PBEsol and RPBE, the cell without the defect is magnetic, which may be an artefact. For H as an interstitial, at the interface: the final single point at its lowest form is magnetic, which lowers it by 2.48 eV in r²SCAN, 0.07 eV in PBEsol and 0.30 eV in RPBE, and it wasn't relaxed in that state. For H as an interstitial, at the interface: the final single point at its highest point along [100] is magnetic, which lowers it by 2.11 eV in r²SCAN and 0.20 eV in RPBE, and it wasn't relaxed in that state. r²SCAN gives CoSi moments here that are probably that functional's error, and which have moved its values at such interfaces by up to about 30%. So the other methods are the better guide. The clean interface already has Si on a site of the crystal's Co (0.2 Å from the plane) and Co on a site of the crystal's Si (1.7 Å from the plane). Sites here are named by their atoms in the clean cell. So a guest or vacancy in such an atom's place is really on the other sublattice, and its binding includes that antisite's removal, while the other element in its place restores the crystal's order.", "r²SCAN": -1.26, "PBEsol": -1.24, "RPBE": -1.23}, {"member": "coincidence interface of B20 CoSi(001) with Ta-terminated WC-type TaN(0001)", "note": "For H as an interstitial, at the interface: in r²SCAN, the cell without the defect is magnetic, which may be an artefact. For H as an interstitial, at the interface: the final single point at its lowest form is magnetic, which lowers it by 0.29 eV in r²SCAN, and it wasn't relaxed in that state. For H as an interstitial, at the interface: the final single point at its highest point along [100] is magnetic, which lowers it by 0.26 eV in r²SCAN, and it wasn't relaxed in that state. r²SCAN gives CoSi moments here that are probably that functional's error, and which have moved its values at such interfaces by up to about 30%. So the other methods are the better guide.", "r²SCAN": -0.92, "PBEsol": -0.83, "RPBE": -0.88}, {"member": "coincidence interface of B20 CoSi(001) with Ti-terminated TiN(111)", "note": "For H as an interstitial, at the interface: in r²SCAN, the cell without the defect is magnetic, which may be an artefact. For H as an interstitial, at the interface: the final single point at its lowest form is magnetic, which lowers it by 0.21 eV in r²SCAN, and it wasn't relaxed in that state. For H as an interstitial, at the interface: the final single point at its highest point along [100] is magnetic, which lowers it by 0.19 eV in r²SCAN, and it wasn't relaxed in that state. r²SCAN gives CoSi moments here that are probably that functional's error, and which have moved its values at such interfaces by up to about 30%. So the other methods are the better guide.", "r²SCAN": -1.19, "PBEsol": -1.05, "RPBE": -1.08}], "agreement": {"margin": 0.05, "all methods": {"on_each_member's_sign": {"agree": 4, "disagree": 0}, "on_each_pair's_order": {"agree": 5, "disagree": 0, "too_close_to_tell": 1}}, "PBEsol against r²SCAN": {"on_each_member's_sign": {"agree": 4, "disagree": 0}, "on_each_pair's_order": {"agree": 5, "disagree": 0, "too_close_to_tell": 1}, "mean_difference": 0.113, "mean_absolute_difference_as_percent_of_the_mean_size": 10.2, "mean_absolute_difference_in_changes_between_members_as_percent_of_their_mean_size": 50.0}, "RPBE against r²SCAN": {"on_each_member's_sign": {"agree": 3, "disagree": 0}, "on_each_pair's_order": {"agree": 3, "disagree": 0}, "mean_difference": 0.06, "mean_absolute_difference_as_percent_of_the_mean_size": 5.3, "mean_absolute_difference_in_changes_between_members_as_percent_of_their_mean_size": 23.5}}}, {"quantity": "migration barrier in the easiest direction less the perfect crystal's, in eV", "methods_and_checks": ["r²SCAN forms and saddles in the DFT code, from a learned potential's search, with the other methods as single points on those structures, scaled to their own lattices. They're at 0 K, with one defect in a small periodic cell. Each migration barrier counts from the lowest state in its own cell, so an interface that binds the mover can have a higher one than the crystal and still carry more. A migration barrier leaves out the cost of forming the defect. Antisites weren't sought beside a guest, while one of the host's own defects stands for any small group that was found with that atom less or more. Guests weren't tried inside the liner or cap. This sort missed its lab check, of activation energies along wires' interfaces. Differences between liners or caps were off by 0.39 eV, or 128% of their measured size. Real liners and caps are often amorphous, and ours are crystals."], "members": [{"member": "coincidence interface of B20 CoSi(001) with N-terminated TiN(111)", "note": "For H as an interstitial, at the interface: its lowest form also has Si of the clean cell over 0.7 Å from any site, as when the guest pushes an atom aside or takes its place, or the other material flexes. Its routes don't pass that form, so its barriers assume equilibrium between the forms, and leaving it may take more. For H as an interstitial, at the interface: in r²SCAN, the cell without the defect is magnetic, which may be an artefact. For H as an interstitial, at the interface: the final single point at its lowest form is magnetic, which lowers it by 0.80 eV in r²SCAN, and it wasn't relaxed in that state. For H as an interstitial, at the interface: the final single point at its highest point along [100] is magnetic, which lowers it by 0.59 eV in r²SCAN, and it wasn't relaxed in that state. For H as an interstitial, at the interface: the final single points moved its barrier along [100] by +0.19 eV, or 16%, so another route might be lower at their settings. In RPBE, no value that counts from the lowest state at the interface is given. Another form or spin state lies over 0.05 eV below r²SCAN's lowest there, in that method. r²SCAN gives CoSi moments here that are probably that functional's error, and which have moved its values at such interfaces by up to about 30%. So the other methods are the better guide.", "r²SCAN": 0.28, "PBEsol": 0.06}, {"member": "coincidence interface of B20 CoSi(001) with O-terminated α-quartz SiO2(0001)", "note": "For H as an interstitial, at the interface: in r²SCAN, PBEsol and RPBE, the cell without the defect is magnetic, which may be an artefact. For H as an interstitial, at the interface: the final single point at its lowest form is magnetic, which lowers it by 2.48 eV in r²SCAN, 0.07 eV in PBEsol and 0.30 eV in RPBE, and it wasn't relaxed in that state. For H as an interstitial, at the interface: the final single point at its highest point along [100] is magnetic, which lowers it by 2.11 eV in r²SCAN and 0.20 eV in RPBE, and it wasn't relaxed in that state. r²SCAN gives CoSi moments here that are probably that functional's error, and which have moved its values at such interfaces by up to about 30%. So the other methods are the better guide. The clean interface already has Si on a site of the crystal's Co (0.2 Å from the plane) and Co on a site of the crystal's Si (1.7 Å from the plane). Sites here are named by their atoms in the clean cell. So a guest or vacancy in such an atom's place is really on the other sublattice, and its binding includes that antisite's removal, while the other element in its place restores the crystal's order.", "r²SCAN": 0.01, "PBEsol": -0.18, "RPBE": -0.07}, {"member": "coincidence interface of B20 CoSi(001) with Ta-terminated WC-type TaN(0001)", "note": "For H as an interstitial, at the interface: in r²SCAN, the cell without the defect is magnetic, which may be an artefact. For H as an interstitial, at the interface: the final single point at its lowest form is magnetic, which lowers it by 0.29 eV in r²SCAN, and it wasn't relaxed in that state. For H as an interstitial, at the interface: the final single point at its highest point along [100] is magnetic, which lowers it by 0.26 eV in r²SCAN, and it wasn't relaxed in that state. r²SCAN gives CoSi moments here that are probably that functional's error, and which have moved its values at such interfaces by up to about 30%. So the other methods are the better guide.", "r²SCAN": -0.22, "PBEsol": -0.31, "RPBE": -0.19}, {"member": "coincidence interface of B20 CoSi(001) with Ti-terminated TiN(111)", "note": "For H as an interstitial, at the interface: in r²SCAN, the cell without the defect is magnetic, which may be an artefact. For H as an interstitial, at the interface: the final single point at its lowest form is magnetic, which lowers it by 0.21 eV in r²SCAN, and it wasn't relaxed in that state. For H as an interstitial, at the interface: the final single point at its highest point along [100] is magnetic, which lowers it by 0.19 eV in r²SCAN, and it wasn't relaxed in that state. r²SCAN gives CoSi moments here that are probably that functional's error, and which have moved its values at such interfaces by up to about 30%. So the other methods are the better guide.", "r²SCAN": -0.08, "PBEsol": -0.22, "RPBE": -0.08}], "agreement": {"margin": 0.05, "all methods": {"on_each_member's_sign": {"agree": 3, "disagree": 0, "too_close_to_tell": 1}, "on_each_pair's_order": {"agree": 5, "disagree": 0, "too_close_to_tell": 1}}, "PBEsol against r²SCAN": {"on_each_member's_sign": {"agree": 3, "disagree": 0, "too_close_to_tell": 1}, "on_each_pair's_order": {"agree": 5, "disagree": 0, "too_close_to_tell": 1}, "mean_difference": -0.16, "mean_absolute_difference_as_percent_of_the_mean_size": 108.5, "mean_absolute_difference_in_changes_between_members_as_percent_of_their_mean_size": 27.7}, "RPBE against r²SCAN": {"on_each_member's_sign": {"agree": 2, "disagree": 0, "too_close_to_tell": 1}, "on_each_pair's_order": {"agree": 2, "disagree": 0, "too_close_to_tell": 1}, "mean_difference": -0.0167, "mean_absolute_difference_as_percent_of_the_mean_size": 35.5, "mean_absolute_difference_in_changes_between_members_as_percent_of_their_mean_size": 47.8}}}, {"quantity": "activation energy of that mover's dilute flux in the easiest direction less the perfect crystal's, in eV (with the segregation energy counted)", "methods_and_checks": ["r²SCAN forms and saddles in the DFT code, from a learned potential's search, with the other methods as single points on those structures, scaled to their own lattices. They're at 0 K, with one defect in a small periodic cell. Each migration barrier counts from the lowest state in its own cell, so an interface that binds the mover can have a higher one than the crystal and still carry more. A migration barrier leaves out the cost of forming the defect. Antisites weren't sought beside a guest, while one of the host's own defects stands for any small group that was found with that atom less or more. Guests weren't tried inside the liner or cap. This sort missed its lab check, of activation energies along wires' interfaces. Differences between liners or caps were off by 0.39 eV, or 128% of their measured size. Real liners and caps are often amorphous, and ours are crystals."], "members": [{"member": "coincidence interface of B20 CoSi(001) with N-terminated TiN(111)", "note": "For H as an interstitial, at the interface: its lowest form also has Si of the clean cell over 0.7 Å from any site, as when the guest pushes an atom aside or takes its place, or the other material flexes. Its routes don't pass that form, so its barriers assume equilibrium between the forms, and leaving it may take more. For H as an interstitial, at the interface: in r²SCAN, the cell without the defect is magnetic, which may be an artefact. For H as an interstitial, at the interface: the final single point at its lowest form is magnetic, which lowers it by 0.80 eV in r²SCAN, and it wasn't relaxed in that state. For H as an interstitial, at the interface: the final single point at its highest point along [100] is magnetic, which lowers it by 0.59 eV in r²SCAN, and it wasn't relaxed in that state. For H as an interstitial, at the interface: the final single points moved its barrier along [100] by +0.19 eV, or 16%, so another route might be lower at their settings. In RPBE, no value that counts from the lowest state at the interface is given. Another form or spin state lies over 0.05 eV below r²SCAN's lowest there, in that method. r²SCAN gives CoSi moments here that are probably that functional's error, and which have moved its values at such interfaces by up to about 30%. So the other methods are the better guide.", "r²SCAN": -0.76, "PBEsol": -0.77}, {"member": "coincidence interface of B20 CoSi(001) with O-terminated α-quartz SiO2(0001)", "note": "For H as an interstitial, at the interface: in r²SCAN, PBEsol and RPBE, the cell without the defect is magnetic, which may be an artefact. For H as an interstitial, at the interface: the final single point at its lowest form is magnetic, which lowers it by 2.48 eV in r²SCAN, 0.07 eV in PBEsol and 0.30 eV in RPBE, and it wasn't relaxed in that state. For H as an interstitial, at the interface: the final single point at its highest point along [100] is magnetic, which lowers it by 2.11 eV in r²SCAN and 0.20 eV in RPBE, and it wasn't relaxed in that state. r²SCAN gives CoSi moments here that are probably that functional's error, and which have moved its values at such interfaces by up to about 30%. So the other methods are the better guide. The clean interface already has Si on a site of the crystal's Co (0.2 Å from the plane) and Co on a site of the crystal's Si (1.7 Å from the plane). Sites here are named by their atoms in the clean cell. So a guest or vacancy in such an atom's place is really on the other sublattice, and its binding includes that antisite's removal, while the other element in its place restores the crystal's order.", "r²SCAN": -1.25, "PBEsol": -1.41, "RPBE": -1.3}, {"member": "coincidence interface of B20 CoSi(001) with Ta-terminated WC-type TaN(0001)", "note": "For H as an interstitial, at the interface: in r²SCAN, the cell without the defect is magnetic, which may be an artefact. For H as an interstitial, at the interface: the final single point at its lowest form is magnetic, which lowers it by 0.29 eV in r²SCAN, and it wasn't relaxed in that state. For H as an interstitial, at the interface: the final single point at its highest point along [100] is magnetic, which lowers it by 0.26 eV in r²SCAN, and it wasn't relaxed in that state. r²SCAN gives CoSi moments here that are probably that functional's error, and which have moved its values at such interfaces by up to about 30%. So the other methods are the better guide.", "r²SCAN": -1.14, "PBEsol": -1.14, "RPBE": -1.07}, {"member": "coincidence interface of B20 CoSi(001) with Ti-terminated TiN(111)", "note": "For H as an interstitial, at the interface: in r²SCAN, the cell without the defect is magnetic, which may be an artefact. For H as an interstitial, at the interface: the final single point at its lowest form is magnetic, which lowers it by 0.21 eV in r²SCAN, and it wasn't relaxed in that state. For H as an interstitial, at the interface: the final single point at its highest point along [100] is magnetic, which lowers it by 0.19 eV in r²SCAN, and it wasn't relaxed in that state. r²SCAN gives CoSi moments here that are probably that functional's error, and which have moved its values at such interfaces by up to about 30%. So the other methods are the better guide.", "r²SCAN": -1.27, "PBEsol": -1.27, "RPBE": -1.17}], "agreement": {"margin": 0.05, "all methods": {"on_each_member's_sign": {"agree": 4, "disagree": 0}, "on_each_pair's_order": {"agree": 5, "disagree": 0, "too_close_to_tell": 1}}, "PBEsol against r²SCAN": {"on_each_member's_sign": {"agree": 4, "disagree": 0}, "on_each_pair's_order": {"agree": 5, "disagree": 0, "too_close_to_tell": 1}, "mean_difference": -0.0425, "mean_absolute_difference_as_percent_of_the_mean_size": 3.8, "mean_absolute_difference_in_changes_between_members_as_percent_of_their_mean_size": 29.9}, "RPBE against r²SCAN": {"on_each_member's_sign": {"agree": 3, "disagree": 0}, "on_each_pair's_order": {"agree": 2, "disagree": 0, "too_close_to_tell": 1}, "mean_difference": 0.04, "mean_absolute_difference_as_percent_of_the_mean_size": 6.0, "mean_absolute_difference_in_changes_between_members_as_percent_of_their_mean_size": 115.4}}}]}